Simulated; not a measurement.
{"capacitor": "A film of monoclinic (P2₁/c) Hf₀.₅Zr₀.₅O₂ (001), 8 cation planes thick, at the polar bulk's lattice, between RuAl(110) electrodes", "model": "It's a periodic stack at 0 K, which starts as one domain with abrupt, coherent interfaces, though the search may move their outermost anions. One slab of the electrode joins the film's top to the next image's bottom, which shorts the capacitor. The cell's area is 79.2 Å², each plane has 6 of the film's cations, and the electrodes are strained onto it. The alloy is one ordered arrangement, with the same composition in every layer, so its gap can differ from a random alloy's. Below, the bulk is a crystal that is held at the film's lattice in the plane, and relaxed across it. Unless a change is named, the film starts stoichiometric, with each face ending in half of a plane of O, one for each outermost cation. Its twofold axis lies in the plane, along the polar bulk's long axis, and is listed first. Polarisation is counted from the cubic fluorite's, with every O kept between its two planes of cations.", "method": "Plane-wave PAW DFT in VASP 6.6.1 at 520 eV, with 2 irreducible k-points, Gaussian smearing of 0.15 eV and no spin. For each face the learned potential PET-MAD proposed structures, from a basin-hopping search of the registry and the outermost atoms' places, at one orientation of the electrode. Where it found several low ones, they were ranked by three DFT steps each, in a film of 6 cation planes whose middle was held as in the bulk. The whole stack's atoms and its third cell vector were then relaxed in r²SCAN+rVV10, with PET-MAD proposing the steps. Every other method is a single point on that structure. A barrier is the distance from the Fermi level to the film's band edge, extrapolated to its outermost cations along the straight line of the electrostatic potential at its middle's atoms, whose slope is the field. In a polar (001) fluorite that line is fitted with a tail from each face, which falls to 31% a plane, so its field is the one that the middle would have without the faces' distortions. r²SCAN+rVV10's edges are those of a crystal that repeats the film's middle, on a Γ-centred mesh and without spin–orbit coupling. Each other method's edges are those, moved by its difference from r²SCAN+rVV10 in the bulk. r²SCAN+rVV10, PBEsol, LDA and RPBE, whose gaps are too small, are each self-consistent in the whole stack, as is TASK, whose gap is wider. The values with HSE06's edges keep r²SCAN+rVV10's potential and Fermi level in the stack. The polarisation is the Berry phase of the crystal that repeats the middle, and the displacement field adds the electrons' response to the film's field, by PBEsol's optical permittivity. A layer's offset is null where it lacks a fifth or more of the bulk's anions. A contact is a pair within 1.2 times the sum of its covalent radii, and isn't a bond where anions lie between two metals.", "known_errors": "These ideal interfaces miss our marks against measured ones, which are rough, oxidised and full of defects. Our 52 barriers with HSE06's edges are a mean of 0.6 eV (28%) off, counting three that we couldn't calculate as wholly wrong, and their changes between electrodes 0.47 eV (94%), with 71% of signs right. In GaN the Fermi level always came out too near the valence band, by up to 1.2 eV. In our own tests, HSE06 in the whole stack differed from its edges alone by a mean of 0.15 eV, and by up to 0.7 (25%). An electrode twice as thick moved two stacks' barriers by up to 0.07 eV (3%), and Quantum ESPRESSO matched VASP's PBEsol barriers to a mean of 0.01 eV (under 1%). These energies have no measured values to be checked against. Faces of nearly the same energy can have very different barriers, and the search can miss a lower one. Between HfO₂, Hf₀.₅Zr₀.₅O₂ and ZrO₂ on one electrode, beyond the usual shift between those films, 30% of the barriers differed by over 0.25 eV (14% of their mean), and the worst by 2.5 eV, which can reverse the change on switching. So such a difference may come from the face that was found, and not from the film or electrode.", "numerical_checks": "The relaxation took 4 DFT points, and left a largest force of 0.025 eV/Å. A single point with spin, repeated with a tighter tolerance as it hadn't settled, kept some moments, but changed the energy by under 0.005 eV a cell, which is too little to tell whether the stack is magnetic. A finer k-mesh moves PBEsol's barriers by up to 0.006 eV (0.2% of its gap), and the voltage across the film from -0.003 to -0.003 V.", "the_film's_bulk": {"lattice": "held at the film's in the plane", "atoms_in_its_cell": 12, "that_cell's_r²SCAN+rVV10_edges_A": [5.245, 5.035, 5.249], "angles_deg": [98.6, 90.1, 90.0], "gaps_eV": {"r²SCAN+rVV10": 4.38, "PBEsol": 3.82, "LDA": 3.76, "RPBE": 3.95, "TASK": 5.17, "HSE06": 5.48}, "the_polar_phase's_r²SCAN+rVV10_polarisation_across_the_film_uC_per_cm2": 54.7, "its_PBEsol_optical_permittivity": 5.22}, "the_electrodes": {"crystal": "CsCl-type RuAl", "face": "RuAl(110)", "r²SCAN+rVV10_bulk_a_b_c_A": [2.981, 2.981, 2.981], "principal_strains_to_fit_the_film_percent": [3.4, 1.6], "atomic_planes": 5, "atoms_in_its_first_plane": {"Al": 6, "Ru": 6}}, "against_the_polar_film": {"about": "Both capacitors have the same atoms and the polar bulk's lattice in the plane, and each has its own lowest interfaces.", "this_film": "It stays monoclinic.", "the_polar_film": "It stays polar, with 100% of the bulk's polarisation across its middle.", "energy_over_the_polar_capacitor_meV_per_formula_unit": {"r²SCAN+rVV10": -21.0, "PBEsol": -38.0, "LDA": -23.0, "RPBE": -85.0, "the_methods_agree_in_sign": "yes", "PBEsol_on_a_finer_k-mesh": -36.0, "r²SCAN+rVV10_with_spin": -21.0}, "the_same_for_the_bulk_crystals_in_that_plane_meV_per_formula_unit": {"r²SCAN+rVV10": -34.0, "PBEsol": -49.0, "LDA": -41.0, "RPBE": -74.0}, "what_the_two_interfaces_and_the_field_add_to_that_difference_J_per_m2": {"r²SCAN+rVV10": 0.12, "PBEsol": 0.1, "LDA": 0.17, "RPBE": -0.11}}, "the_film": {"outcome": "It stays monoclinic.", "between_the_outermost_cation_planes_A": 18.19, "barriers_at_the_bottom_and_top_eV": {"HSE06's edges on r²SCAN+rVV10's line-up": {"for_electrons": [1.67, 1.67], "for_holes": [3.8, 3.8]}, "r²SCAN+rVV10": {"for_electrons": [1.28, 1.28], "for_holes": [3.08, 3.09]}, "PBEsol": {"for_electrons": [1.05, 1.05], "for_holes": [2.75, 2.76]}, "LDA": {"for_electrons": [0.99, 0.99], "for_holes": [2.76, 2.76]}, "RPBE": {"for_electrons": [1.14, 1.14], "for_holes": [2.8, 2.8]}, "TASK": {"for_electrons": [1.63, 1.63], "for_holes": [3.52, 3.52]}, "PBEsol_on_a_finer_k-mesh": {"for_electrons": [1.04, 1.04], "for_holes": [2.76, 2.76]}}, "upward_field_in_the_film_MV_per_cm": {"r²SCAN+rVV10": 0.0, "PBEsol": 0.0, "LDA": 0.0, "RPBE": 0.0, "TASK": 0.0}, "r²SCAN+rVV10_in_the_middle": {"upward_polarisation_of_its_structure_at_no_field_uC_per_cm2": 0.0, "upward_displacement_field_uC_per_cm2": 0.0, "strain_across_the_film_percent": 0.1}, "r²SCAN+rVV10_cation_planes_from_the_bottom": {"height_A": [0.0, 2.59, 5.19, 7.8, 10.39, 13.0, 15.59, 18.19], "cations'_offset_above_their_layer's_anions_A": [null, 0.0, 0.0, 0.0, 0.0, 0.0, 0.0, null], "that_offset_in_the_bulk_A": [0.0, 0.0, 0.0, 0.0, 0.0, 0.0, 0.0, 0.0], "states_at_the_Fermi_level_per_eV_and_cation": [0.072, 0.0032, 0.00022, 9.6e-06, 9.7e-06, 0.00022, 0.0032, 0.072], "cations'_mean_Bader_charge_e": [2.45, 2.66, 2.66, 2.66, 2.66, 2.66, 2.66, 2.45]}, "r²SCAN+rVV10_interfaces": {"bottom": {"outermost_cations_to_the_electrode's_first_plane_A": 2.64, "that_plane's_buckling_A": 0.41, "outermost_non-metals'_heights_beyond_those_cations_A": {"O": [0.4, 0.49, 0.56, 1.14, 1.17, 1.28]}, "contacts_from_the_film_to_the_electrode": [{"pair": "O–Al", "per_nm2": 5.0, "shortest_and_mean_A": [1.81, 1.87]}, {"pair": "O–Ru", "per_nm2": 7.6, "shortest_and_mean_A": [2.17, 2.25]}, {"pair": "Hf–Ru", "per_nm2": 7.6, "shortest_and_mean_A": [2.66, 3.1]}, {"pair": "Hf–Al", "per_nm2": 5.0, "shortest_and_mean_A": [2.87, 3.0]}, {"pair": "Zr–Ru", "per_nm2": 6.3, "shortest_and_mean_A": [3.03, 3.22]}, {"pair": "Zr–Al", "per_nm2": 5.0, "shortest_and_mean_A": [3.22, 3.34]}], "Bader_charge_of_the_electrode's_nearer_half_e_per_nm2": 1.85, "outermost_non-metals'_mean_Bader_charges_e": {"O": -1.37}, "search": "PET-MAD relaxed 192 structures, and DFT tried 4. In J/m² over the chosen one they had 0.00, 0.00, 0.01, 0.03 in r²SCAN+rVV10, roughly, and -0.02, 0.00, 0.00, 0.00 on PET-MAD."}, "top": {"outermost_cations_to_the_electrode's_first_plane_A": 2.64, "that_plane's_buckling_A": 0.41, "outermost_non-metals'_heights_beyond_those_cations_A": {"O": [0.4, 0.49, 0.55, 1.15, 1.17, 1.28]}, "contacts_from_the_film_to_the_electrode": [{"pair": "O–Al", "per_nm2": 5.0, "shortest_and_mean_A": [1.81, 1.87]}, {"pair": "O–Ru", "per_nm2": 7.6, "shortest_and_mean_A": [2.17, 2.25]}, {"pair": "Hf–Ru", "per_nm2": 7.6, "shortest_and_mean_A": [2.67, 3.1]}, {"pair": "Hf–Al", "per_nm2": 5.0, "shortest_and_mean_A": [2.87, 3.0]}, {"pair": "Zr–Ru", "per_nm2": 6.3, "shortest_and_mean_A": [3.03, 3.22]}, {"pair": "Zr–Al", "per_nm2": 3.8, "shortest_and_mean_A": [3.22, 3.26]}], "Bader_charge_of_the_electrode's_nearer_half_e_per_nm2": 1.84, "outermost_non-metals'_mean_Bader_charges_e": {"O": -1.37}, "search": "PET-MAD relaxed 192 structures, and DFT tried 4. In J/m² over the chosen one they had 0.01, 0.00, 0.02, 0.03 in r²SCAN+rVV10, roughly, and -0.02, 0.00, 0.00, 0.00 on PET-MAD."}}, "r²SCAN+rVV10_structure": {"formula": "O96Hf24Zr24Al30Ru30", "cell_A": [[5.245, 0.0, 0.0], [0.005, 15.105, 0.0], [-0.061, -2.207, 31.701]], "only_these_atoms_are_printed": "those from 0.7 Å inside the outermost cations' planes to 3.7 Å outside", "atoms_x_y_z_A": "Al 2.49 8.64 -2.85; Al 0.77 6.08 -2.79; Al 4.47 11.05 -2.75; Al 1.01 13.57 -2.72; Ru 1.58 3.45 -2.71; Al 2.80 0.89 -2.68; Ru 0.07 1.11 -2.68; Ru 3.43 6.07 -2.56; Ru 3.61 13.67 -2.54; Ru 5.12 8.50 -2.51; Al 4.21 3.62 -2.48; Ru 1.77 11.16 -2.44; O 1.72 1.48 -1.28; O 3.61 10.94 -1.17; O 1.64 6.27 -1.14; O 4.37 3.49 -0.56; O 4.31 13.60 -0.49; O 4.61 8.36 -0.40; Hf 0.15 0.15 -0.20; Hf 0.16 10.20 -0.15; Hf 0.16 5.22 -0.12; Zr 2.84 7.46 0.12; Zr 2.80 12.40 0.12; Zr 2.78 2.47 0.22; O 1.68 14.14 0.43; O 1.81 9.14 0.46; O 1.62 4.05 0.56; O 3.53 10.91 17.63; O 3.34 5.82 17.73; O 3.47 0.82 17.76; Zr 2.38 12.50 17.97; Zr 2.35 2.56 18.07; Zr 2.31 7.51 18.07; Hf 5.00 9.75 18.30; Hf 4.99 4.77 18.34; Hf 5.01 14.81 18.39; O 0.55 6.60 18.59; O 0.84 1.37 18.68; O 0.79 11.48 18.74; O 3.52 8.69 19.33; O 1.54 4.03 19.36; O 3.45 13.48 19.46; Ru 3.39 3.81 20.63; Al 0.94 11.35 20.66; Ru 0.04 6.46 20.70; Ru 1.56 1.29 20.73; Ru 1.73 8.90 20.76; Al 2.37 14.07 20.87; Ru 5.09 13.85 20.87; Ru 3.58 11.51 20.90; Al 4.15 1.40 20.91; Al 0.68 3.91 20.94; Al 4.39 8.88 20.98; Al 2.67 6.33 21.04"}}, "run_times": ["r²SCAN+rVV10 relaxation of the film's bulk crystal in VASP, 2 runs (12 atoms): 974 to 2,274 s each on 32 vCPUs (AMD EPYC).", "r²SCAN+rVV10, PBEsol, LDA, RPBE, TASK band edges of the film's bulk crystal in VASP, 2 runs (12 atoms): 110 to 133 s each on 32 vCPUs (AMD EPYC).", "HSE06 band edges of the film's bulk crystal in VASP, 2 runs (12 atoms): 2,856 to 3,068 s each on 32 vCPUs (AMD EPYC).", "r²SCAN+rVV10 Berry phases and PBEsol optical permittivity of the film's bulk crystal in VASP (12 atoms): 1,084 s on 32 vCPUs (AMD EPYC).", "r²SCAN+rVV10 relaxation of an electrode's bulk crystal in VASP (2 atoms): 301 s on 16 vCPUs (AMD EPYC).", "search for an interface's structure with the learned potential PET-MAD, 4 runs (132 atoms): 596 to 844 s each on 32 vCPUs (AMD EPYC, Intel Xeon).", "first relaxation of a capacitor with the learned potential PET-MAD, 16 runs (168 to 204 atoms): 17 to 46 s each on 8 vCPUs (AMD EPYC, Intel Xeon).", "r²SCAN+rVV10 relaxation of a capacitor in VASP, with steps from PET-MAD, 16 runs (168 to 204 atoms): 1,493 to 5,950 s each on 32 vCPUs (AMD EPYC, Intel Xeon).", "r²SCAN+rVV10 single point of a capacitor in VASP, with Bader charges by critic2, 2 runs (204 atoms): 1,305 to 1,789 s each on 32 vCPUs (AMD EPYC, Intel Xeon).", "PBEsol, LDA, RPBE single points of a capacitor in VASP, 2 runs (204 atoms): 1,977 to 2,001 s each on 32 vCPUs (AMD EPYC).", "PBEsol single point of a capacitor in VASP, 2 runs (204 atoms): 1,155 to 1,826 s each on 32 vCPUs (AMD EPYC, Intel Xeon).", "r²SCAN+rVV10 single point of a capacitor with spin in VASP, 2 runs (204 atoms): 2,401 to 3,271 s each on 32 vCPUs (AMD EPYC).", "tighter r²SCAN+rVV10 single point of a capacitor with spin in VASP (204 atoms): 5,492 s on 32 vCPUs (AMD EPYC).", "TASK single point of a capacitor in VASP, 2 runs (204 atoms): 1,574 to 1,861 s each on 32 vCPUs (AMD EPYC).", "r²SCAN+rVV10 band edges and Berry phase of a crystal that repeats the film's middle in VASP, 2 runs (12 atoms): 96 to 102 s each on 32 vCPUs (AMD EPYC)."]}